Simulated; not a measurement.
{"formula": "AuSiAs", "space_group": "C2", "property": "Seebeck coefficient against doping and temperature", "of": {"carriers": "holes"}, "method": {"name": "Boltzmann equation at a constant relaxation time, on r²SCAN's bands with spin–orbit coupling", "program": "The DFT code and BoltzTraP2 26.3.1", "known_error": "In our tests on 18 doped crystals with gaps under 1 eV in r²SCAN, it missed 76 measured coefficients by 24 μV/K in the median, and nine in ten by under 100."}, "notes": ["BoltzTraP2 interpolated the bands from 620 k-points that symmetry leaves distinct, and misses further points near the edges by about 3 meV.", "The undoped values hang on the gap, and the coefficient above all on the assumption that electrons and holes have the same relaxation time. At 300 K they hold only for a perfect crystal, since a real one's defects can outnumber so few carriers. At 300 K the coefficient can be tens of μV/K off, since the sums count no state over 18 kT from the Fermi level.", "Each mass is that of one parabolic band with as many holes and the same conductivity or Seebeck coefficient. Those are of the holes alone, and count the undoped crystal's own among them.", "The values without an axis are for grains of all orientations side by side. In so low a symmetry the axes are the conductivity's principal ones, which are found anew at each doping and temperature.", "While one sign of carrier conducts, the coefficient depends on how the relaxation time changes with energy, and not on its length. The second set of values has scattering in proportion to the density of states, which in doped crystals missed measurements by more, nearly always falling short, and sometimes had the wrong sign.", "Doping only moves the Fermi level in the static crystal's bands, which is crude at 10²¹ per cm³. Phonon drag and polarons are left out, and whether the crystal can be so doped or so heated isn't calculated."], "caution": "Some of these results are doubtful; see the notes after them.", "structure": {"cell": {"a": 7.409, "b": 6.152, "c": 6.238, "beta": 119.1}, "sites": [["Au", "4c", 0.2497, 0, 0.2624], ["Si", "4c", 0.1812, 0.8664, 0.5776], ["As", "4c", 0.1881, 0.618, 0.0882]], "relaxed_in": "r²SCAN", "starting_structure": "a guess, made by putting other elements into another crystal's structure, and relaxing or resizing it with learned potentials"}, "values": {"net_doping_per_cm3": [1e+18, 1e+19, 1e+20, 1e+21], "seebeck_coefficient_microvolt_per_K": {"300 K": [456, 269, 130, 47], "600 K": [548, 401, 223, 90], "900 K": [128, 385, 284, 125]}, "seebeck_coefficient_with_scattering_by_density_of_states_microvolt_per_K": {"300 K": [347, 166, 48, 15], "600 K": [449, 283, 119, 34], "900 K": [160, 303, 178, 56]}, "seebeck_coefficient_by_axis_microvolt_per_K": {"best conducting": {"300 K": [447, 259, 114, 40], "600 K": [539, 378, 201, 81], "900 K": [174, 381, 264, 117]}, "second": {"300 K": [484, 300, 169, 53], "600 K": [605, 446, 260, 96], "900 K": [247, 439, 309, 129]}, "third": {"300 K": [486, 304, 168, 61], "600 K": [426, 450, 266, 111], "900 K": [-222, 236, 319, 145]}}, "conductivity_over_relaxation_time_1e18_per_ohm_m_s": {"300 K": [0.12, 1.1, 11, 80], "600 K": [0.11, 1.0, 9.6, 76], "900 K": [0.55, 1.0, 8.5, 70]}, "conductivity_over_relaxation_time_by_axis_1e18_per_ohm_m_s": {"best conducting": {"300 K": [0.27, 2.6, 22, 120], "600 K": [0.22, 2.0, 18, 110], "900 K": [0.92, 1.8, 15, 110]}, "second": {"300 K": [0.066, 0.67, 7.7, 97], "600 K": [0.086, 0.81, 8.6, 90], "900 K": [0.47, 0.98, 8.6, 82]}, "third": {"300 K": [0.015, 0.16, 1.8, 24], "600 K": [0.023, 0.19, 2.1, 23], "900 K": [0.28, 0.3, 2.2, 22]}}, "undoped_seebeck_coefficient_microvolt_per_K": {"300 K": 162, "600 K": 90, "900 K": 61}, "undoped_seebeck_coefficient_with_scattering_by_density_of_states_microvolt_per_K": {"300 K": 409, "600 K": 213, "900 K": 113}, "undoped_seebeck_coefficient_by_axis_microvolt_per_K": {"best conducting": {"300 K": 413, "600 K": 194, "900 K": 112}, "second": {"300 K": -898, "600 K": 233, "900 K": 185}, "third": {"300 K": 353, "600 K": -432, "900 K": -274}}, "undoped_conductivity_over_relaxation_time_1e18_per_ohm_m_s": {"300 K": 3.2e-05, "600 K": 0.038, "900 K": 0.54}, "undoped_conductivity_over_relaxation_time_by_axis_1e18_per_ohm_m_s": {"best conducting": {"300 K": 6.2e-05, "600 K": 0.066, "900 K": 0.88}, "second": {"300 K": 1.7e-05, "600 K": 0.026, "900 K": 0.44}, "third": {"300 K": 1.6e-05, "600 K": 0.02, "900 K": 0.3}}, "undoped_carriers_of_each_sign_per_cm3": {"300 K": 160000000000000.0, "600 K": 2.1e+17, "900 K": 3.4e+18}, "fermi_level_below_the_valence_band_top_eV": {"300 K": [-0.06, 0.01, 0.1, 0.28], "600 K": [-0.2, -0.08, 0.06, 0.27], "900 K": [-0.27, -0.19, -0.01, 0.24]}, "conductivity_mass_in_electron_masses": {"300 K": [0.24, 0.25, 0.27, 0.35], "600 K": [0.28, 0.28, 0.3, 0.37], "900 K": [0.32, 0.32, 0.33, 0.4]}, "seebeck_mass_in_electron_masses": {"300 K": [0.75, 0.8, 1.1, 1.6], "600 K": [1.1, 1.1, 1.3, 1.6], "900 K": [1.3, 1.3, 1.4, 1.6]}, "highest_power_factor_over_relaxation_time_1e10_W_per_m_K2_s": {"300 K": 22, "600 K": 66, "900 K": 110}, "doping_at_that_power_factor_per_cm3": {"300 K": 4e+20, "600 K": 5e+20, "900 K": 7e+20}, "seebeck_coefficient_at_that_power_factor_microvolt_per_K": {"300 K": 81, "600 K": 123, "900 K": 143}, "with_a_coefficient_of_at_least_100_microvolt_per_K": {"highest_power_factor_over_relaxation_time_1e10_W_per_m_K2_s": {"300 K": 21}, "doping_at_that_power_factor_per_cm3": {"300 K": 2e+20}, "seebeck_coefficient_at_that_power_factor_microvolt_per_K": {"300 K": 100}}, "gap_of_these_bands_eV": 0.58}, "ground_state": {"method": "r²SCAN", "program": "dft", "energy_above_hull_meV_per_atom": 46, "magnetic_order": "none"}, "notes_on_the_results": {"notes": ["The undoped crystal's own electrons and holes change the coefficient by 10 μV/K or more up to 10¹⁸ per cm³ at 600 K and up to 10¹⁹ at 900 K, and the second set's often at heavier doping and lower temperature too. Those values hang on the gap, and on giving electrons and holes the same relaxation time. r²SCAN usually makes a gap too narrow. HSE06 gives these bands a gap of 0.78 eV.", "The bands have a gap of 0.58 eV, against a gap of 0.60 eV without spin–orbit coupling.", "Within 0.3 eV of their top, the valence bands have maxima at a point near k = (0.62, 0, −0.32) (2 valleys, in one spin–orbit branch), at a point near k = (0.64, 0, −0.32) (2 valleys, in one spin–orbit branch, 0.04 eV lower), at a point near k = (0.45, 0.48, −0.44) (4 valleys, in one spin–orbit branch, 0.09 eV lower), at a point near k = (0.01, 0.58, 0) (2 valleys, in one spin–orbit branch, 0.12 eV lower) and further off at other points. Here k is in the reciprocal axes of the conventional cell. Valleys with a barrier of under 15 meV between them count as one. Where the coupling parts the spins, a valley that is named for a point may lie beside it.", "The highest power factor is sought among the dopings of 10¹⁷ to 10²¹ per cm³ that give the coefficient the carriers' own sign, and leave the Fermi level within 0.5 eV of the gap. At 300 K its coefficient is under 100 μV/K in size, so the carriers' own conduction of heat would leave a poor thermoelectric.", "The remaining notes are on the crystal's structure and ground state.", "The crystal lies 46 meV per atom above another structure of this formula, one from our own calculations in space group Cc.", "At its size, the gap in r²SCAN is typically 20 to 40% too narrow, by our tests, and can be under half the real one."]}, "run_times": {"this_property": ["r²SCAN+SOC single point with band energies, 3 runs (6 atoms, 144 k-points): from 17 s (bands at 88 k-points) to 33 s (bands at 270 k-points) on 16 vCPUs (AMD EPYC), summing to 83 s.", "BoltzTraP2, band interpolation and Boltzmann transport (6 atoms, 10 bands, 620 irreducible k-points): 13 s on 4 vCPUs (AMD EPYC).", "BoltzTraP2, band interpolation and search for valleys (6 atoms, 10 bands, 620 irreducible k-points): 9 s on 4 vCPUs (AMD EPYC).", "Together these used 24 vCPU-minutes."]}}